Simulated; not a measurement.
{"material": "P4₂/mnm GeO₂(100) on Fm-3m CaSe(100)", "family": "junctions of semiconductors and insulators", "design": {"substrate": "CaSe", "film": "GeO2", "fit": 1}, "method": "One abrupt interface between two stoichiometric slabs in vacuum, at 0 K, with the film strained to the substrate. Indices are on the axes of each space group's standard setting. Each crystal was relaxed beforehand in r²SCAN+rVV10 in VASP. The learned potential PET-MAD ranked its faces and endings, and with D3 chose the arrangement, and but for magnetic metals and some other magnets set the film's thinning and inner displacements and each slab's far face, which DFT holds as they are. r²SCAN+rVV10 in our DFT code (PAW, 480 eV, dipole correction) relaxed up to 6 Å on each side of the interface, and the same atoms of each slab alone, for up to three pairs of endings. The values are those of the pair with the highest work of separation less the cost of its two cuts, which is the potential's less what the bare slabs gain in DFT. Band edges are those of the unstrained bulk crystals in HSE06, plus any spin–orbit shift from r²SCAN in VASP, lined up by the atoms' potentials in each slab's middle, and followed to the interface along any field there.", "check_against_measurements": {"summary": "The valence offsets were compared with published measurements on 103 pairs, whatever face was measured, and the conduction offsets on 40, many of them derived from measured gaps. They were 0.91 and 0.93 eV off (root mean square). Half of the valence offsets were within 0.38 eV, but 19 missed by over 1 eV, and the worst by 3.9 eV. Sorted afterwards, those with a face that is said to be made neutral by a partly filled plane, or with a warning of a field, did no better than predicting no change, and those with a gap of over 6 eV were about 1.2 eV off. The work and the dipole are unchecked. About a fifth of the library was added after this comparison: most of its magnets, ordered alloys and semimetals, every crystal of over 24 atoms, and those with Pr, Nd or a noble gas.", "properties": {"valence offset": {"bar": "missed, with a mean error in a change of 0.92 eV, against a bar of 0.35 and 1.76 for predicting no change", "least_change_taken_as_resolved": "0.95 eV"}, "conduction offset": {"bar": "missed, with a mean error in a change of 0.70 eV, against a bar of 0.35 and 1.42 for predicting no change", "least_change_taken_as_resolved": "0.95 eV"}}}, "known_limit": "Our DFT code often warns that a k-mesh, which is shifted off Γ, lacks the crystal's symmetry. For 107 bulk crystals with that warning, the HSE06 gaps were within 0.1 eV of VASP's. Its effect on the slabs is untested.", "warnings": ["Nothing tests how far the two crystals would react in time, or whether this interface could be grown. Other faces, endings or oxygen contents can give very different values."], "caution": "Some of these results are doubtful; see the notes after them.", "substrate": {"formula": "CaSe", "space_group": "Fm-3m", "lattice_lengths_A": [5.92, 5.92, 5.92], "face": "(100)", "cells_in_the_ending": 1, "outer_planes_before_relaxing": "CaSe, CaSe at 3.0 Å", "on_the_relaxed_bare_face": "each element's outermost atom lies at a depth of 0.0 Å for Se and 0.1 Å for Ca", "hse06_gap_eV": 2.85, "r2scan_rvv10_gap_without_spin_orbit_coupling_eV": 2.46, "spin_orbit_coupling_included": true, "bare_ionisation_energy_eV": 5.03, "bare_electron_affinity_eV": 2.19}, "film": {"formula": "GeO2", "space_group": "P4_2/mnm", "lattice_lengths_A": [4.4, 4.4, 2.875], "face": "(100)", "cells_in_the_ending": 1, "outer_planes_before_relaxing": "O, Ge at 0.9 Å, O at 1.7 Å, O at 2.2 Å", "on_the_relaxed_bare_face": "each element's outermost atom lies at a depth of 0.0 Å for O and 1.0 Å for Ge", "note": "The lattice lengths are the unstrained crystal's, and the bare levels the strained film's.", "hse06_gap_eV": 3.75, "r2scan_rvv10_gap_without_spin_orbit_coupling_eV": 2.51, "spin_orbit_coupling_included": true, "bare_ionisation_energy_eV": 9.54, "bare_electron_affinity_eV": 5.79}, "fit": "4 cells of GeO₂(100) on 3 of CaSe(100), with [001] along [001], in 52.6 Å² and 138 atoms; the film is strained by +2.9% and +0.9% in the plane and −2.0% along its normal", "values": {"valence_offset_eV": -3.46, "conduction_offset_eV": -2.56, "work_of_separation_J_per_m2": 0.37, "shortest_distance_across_A": 2.7, "interface_dipole_eV": 1.05, "alignment": "staggered (type II), with the lower conduction edge in GeO₂ and the higher valence edge in CaSe"}, "standard_errors": {"valence_offset_eV": 0.2, "conduction_offset_eV": 0.2, "interface_dipole_eV": 0.2}, "definitions": {"valence_offset_eV": "The film's valence edge less the substrate's.", "conduction_offset_eV": "The film's conduction edge less the substrate's.", "work_of_separation_J_per_m2": "The energy to part the interface into two relaxed slabs, with the film still strained.", "shortest_distance_across_A": "The shortest distance between an atom of the substrate and one of the film.", "interface_dipole_eV": "How far joining raises the film's levels against the substrate's, from where a common vacuum level puts them.", "standard_errors": "Rough allowances for tied endings, a field in a slab, charge in r²SCAN's bands or a semimetal's gap on the k-mesh. They aren't statistical, and leave out the method's own error."}, "search": ["the learned potential PET-MAD, with D3's dispersion, relaxed 32 placings, and has a work of separation of 0.49 J/m² for this one", "CaSe ends, before relaxing and in one cell of its face, in CaSe, CaSe at 3.0 Å", "GeO₂ ends, before relaxing and in one cell of its face, in O, Ge at 0.9 Å, O at 1.7 Å, O at 2.2 Å"], "other_endings": [], "bonding": "shortest distance across 2.70 Å (O–Ca, the film's atom first); contacts within 1.17 times their covalent radii and 0.7 Å of both atoms' shortest: O–Ca 3.8 per nm² at 2.70–2.71 Å", "structure": {"cell_A": [[4.186, 4.186, 0.0], [-8.373, 4.186, 0.0], [0.0, 0.0, 51.2]], "symbols": "Ca Se Ca Se Ca Se Ca Se Ca Se Ca Se Ca Se Ca Se Ca Se Ca Se Ca Se Ca Se Ca Se Ca Se Ca Se Ca Se Ca Se Ca Se Ca Se Ca Se Ca Se O Ge O O Ge O O Ge O O Ge O O Ge O O Ge O O Ge O O Ge O O Ge O O Ge O O Ge O O Ge O O Ge O O Ge O O Ge O O Ge O O Ge O O Ge O O Ge O O Ge O O Ge O O Ge O O Ge O O Ge O O Ge O O Ge O O Ge O O Ge O O Ge O O Ge O O Ge O O Ge O", "substrate_atoms": 42, "positions_from_the_learned_potential_A": [[-4.19, 4.19, 6.86], [-2.09, 6.28, 6.75], [-2.09, 6.28, 9.71], [-4.19, 4.19, 9.75], [-4.19, 4.19, 12.69], [-2.09, 6.28, 12.69], [-2.09, 6.28, 15.65], [-4.19, 4.19, 15.65], [-4.19, 4.19, 18.61], [-2.09, 6.28, 18.61], [-2.1, 6.29, 21.63], [-4.18, 4.19, 21.55], [-4.17, 4.18, 24.49], [-2.1, 6.3, 24.56], [-4.19, 8.37, 6.86], [-6.28, 6.28, 6.75], [-6.28, 6.28, 9.71], [4.18, 4.19, 9.75], [0.0, 0.0, 12.69], [2.09, 2.09, 12.69], [2.09, 2.09, 15.65], [0.0, 0.0, 15.65], [0.0, 0.0, 18.61], [2.09, 2.09, 18.61], [2.08, 2.11, 21.59], [-4.17, 8.36, 21.55], [-4.16, 8.36, 24.73], [2.07, 2.13, 24.42], [0.0, 4.19, 6.86], [-2.09, 2.09, 6.75], [-2.09, 2.09, 9.71], [-0.0, 4.19, 9.75], [0.0, 4.19, 12.69], [-2.09, 2.09, 12.69], [-2.09, 2.09, 15.65], [0.0, 4.19, 15.65], [0.0, 4.19, 18.61], [-2.09, 2.09, 18.61], [-2.07, 2.07, 21.61], [-0.01, 4.21, 21.55], [-0.02, 4.22, 24.66], [-2.05, 2.07, 24.47], [-3.18, 5.32, 44.45], [-3.88, 3.92, 43.49], [-2.07, 4.21, 42.7], [-4.75, 4.8, 42.15], [-4.34, 6.48, 41.32], [-2.84, 2.88, 40.46], [-3.36, 5.5, 40.02], [-3.81, 3.86, 39.16], [-2.18, 4.32, 38.29], [-4.79, 4.84, 37.88], [-4.34, 6.47, 37.01], [-2.83, 2.87, 36.14], [-3.35, 5.49, 35.72], [-3.81, 3.86, 34.85], [-2.18, 4.32, 33.98], [-4.79, 4.84, 33.56], [-4.34, 6.47, 32.69], [-2.83, 2.87, 31.79], [-3.35, 5.51, 31.37], [-3.81, 3.86, 30.55], [-2.12, 4.3, 29.67], [-4.68, 4.73, 29.18], [-4.38, 6.52, 28.38], [-2.72, 2.77, 27.46], [-0.05, 2.18, 44.45], [-0.74, 0.78, 43.49], [1.07, 1.07, 42.7], [-1.61, 1.66, 42.15], [-1.2, 3.34, 41.32], [-3.88, 8.12, 40.46], [-0.22, 2.36, 40.02], [-0.67, 0.72, 39.16], [0.96, 1.18, 38.29], [-1.65, 1.7, 37.88], [-1.2, 3.33, 37.01], [-3.88, 8.11, 36.14], [-0.22, 2.35, 35.72], [-0.67, 0.72, 34.85], [0.96, 1.18, 33.98], [-1.65, 1.7, 33.56], [-1.2, 3.33, 32.69], [-3.87, 8.11, 31.8], [-0.22, 2.36, 31.37], [-0.67, 0.71, 30.54], [1.0, 1.14, 29.67], [-1.53, 1.58, 29.12], [-1.25, 3.38, 28.38], [-3.73, 7.95, 27.36], [-5.28, 3.22, 44.45], [-1.79, 6.01, 43.49], [-4.16, 2.12, 42.7], [-2.66, 6.89, 42.15], [-6.43, 4.38, 41.32], [-0.74, 4.98, 40.46], [-5.45, 3.4, 40.02], [-1.72, 5.95, 39.16], [-4.27, 2.23, 38.29], [-2.7, 6.94, 37.88], [-6.43, 4.38, 37.01], [-0.74, 4.97, 36.14], [-5.45, 3.4, 35.72], [-1.72, 5.95, 34.85], [-4.27, 2.23, 33.98], [-2.7, 6.94, 33.56], [-6.43, 4.38, 32.69], [-0.73, 4.97, 31.81], [-5.46, 3.4, 31.37], [-1.71, 5.95, 30.55], [-4.25, 2.17, 29.67], [-2.59, 6.83, 29.11], [-6.48, 4.43, 28.38], [-0.45, 4.67, 27.28], [2.05, 4.27, 44.45], [1.35, 2.87, 43.49], [3.16, 3.16, 42.7], [0.48, 3.75, 42.15], [0.9, 5.43, 41.32], [-5.98, 6.02, 40.46], [1.87, 4.45, 40.02], [1.42, 2.81, 39.16], [3.06, 3.28, 38.29], [0.44, 3.8, 37.88], [0.9, 5.43, 37.01], [-5.97, 6.01, 36.14], [1.88, 4.44, 35.72], [1.42, 2.81, 34.85], [3.06, 3.28, 33.98], [0.44, 3.8, 33.56], [0.9, 5.43, 32.69], [-5.97, 6.01, 31.8], [1.88, 4.46, 31.37], [1.42, 2.81, 30.55], [3.09, 3.24, 29.66], [0.54, 3.7, 29.17], [0.85, 5.48, 28.38], [-5.72, 5.77, 27.37]], "relaxed_positions_A": [[-4.19, 4.19, 6.86], [-2.09, 6.28, 6.75], [-2.09, 6.28, 9.71], [-4.19, 4.19, 9.75], [-4.19, 4.19, 12.69], [-2.09, 6.28, 12.69], [-2.09, 6.28, 15.65], [-4.19, 4.19, 15.65], [-4.19, 4.19, 18.61], [-2.09, 6.28, 18.61], [-2.1, 6.29, 21.61], [-4.18, 4.19, 21.58], [-4.18, 4.19, 24.49], [-2.1, 6.29, 24.61], [-4.19, 8.37, 6.86], [-6.28, 6.28, 6.75], [-6.28, 6.28, 9.71], [4.18, 4.19, 9.75], [0.0, 0.0, 12.69], [2.09, 2.09, 12.69], [2.09, 2.09, 15.65], [0.0, 0.0, 15.65], [0.0, 0.0, 18.61], [2.09, 2.09, 18.61], [2.08, 2.11, 21.57], [-4.18, 8.37, 21.59], [-4.17, 8.36, 24.66], [2.07, 2.13, 24.47], [0.0, 4.19, 6.86], [-2.09, 2.09, 6.75], [-2.09, 2.09, 9.71], [-0.0, 4.19, 9.75], [0.0, 4.19, 12.69], [-2.09, 2.09, 12.69], [-2.09, 2.09, 15.65], [0.0, 4.19, 15.65], [0.0, 4.19, 18.61], [-2.09, 2.09, 18.61], [-2.07, 2.08, 21.59], [-0.01, 4.2, 21.59], [-0.03, 4.22, 24.61], [-2.06, 2.07, 24.51], [-3.18, 5.31, 44.37], [-3.87, 3.91, 43.41], [-2.06, 4.2, 42.62], [-4.75, 4.79, 42.07], [-4.33, 6.47, 41.24], [-2.83, 2.87, 40.38], [-3.35, 5.49, 39.94], [-3.81, 3.85, 39.08], [-2.17, 4.31, 38.21], [-4.79, 4.83, 37.8], [-4.33, 6.46, 36.93], [-2.82, 2.86, 36.06], [-3.35, 5.48, 35.64], [-3.81, 3.85, 34.77], [-2.17, 4.31, 33.9], [-4.79, 4.83, 33.48], [-4.33, 6.46, 32.61], [-2.83, 2.87, 31.74], [-3.35, 5.49, 31.31], [-3.8, 3.85, 30.46], [-2.11, 4.28, 29.63], [-4.68, 4.72, 29.11], [-4.38, 6.52, 28.3], [-2.75, 2.79, 27.41], [-0.04, 2.17, 44.37], [-0.73, 0.77, 43.41], [1.08, 1.06, 42.62], [-1.61, 1.65, 42.07], [-1.19, 3.33, 41.24], [-3.88, 8.11, 40.38], [-0.21, 2.35, 39.94], [-0.67, 0.71, 39.08], [0.97, 1.17, 38.21], [-1.65, 1.69, 37.8], [-1.19, 3.32, 36.93], [-3.87, 8.1, 36.06], [-0.21, 2.34, 35.64], [-0.67, 0.71, 34.77], [0.97, 1.17, 33.9], [-1.65, 1.69, 33.48], [-1.19, 3.32, 32.61], [-3.88, 8.11, 31.75], [-0.22, 2.35, 31.31], [-0.66, 0.71, 30.46], [1.01, 1.13, 29.61], [-1.54, 1.58, 29.05], [-1.25, 3.38, 28.3], [-3.74, 7.97, 27.3], [-5.27, 3.21, 44.37], [-1.78, 6.0, 43.41], [-4.16, 2.11, 42.62], [-2.65, 6.88, 42.07], [-6.42, 4.37, 41.24], [-0.74, 4.97, 40.38], [-5.45, 3.39, 39.94], [-1.71, 5.94, 39.08], [-4.26, 2.22, 38.21], [-2.69, 6.93, 37.8], [-6.42, 4.37, 36.93], [-0.73, 4.96, 36.06], [-5.44, 3.39, 35.64], [-1.71, 5.94, 34.77], [-4.26, 2.22, 33.9], [-2.69, 6.93, 33.48], [-6.42, 4.37, 32.61], [-0.74, 4.96, 31.76], [-5.45, 3.4, 31.31], [-1.71, 5.94, 30.47], [-4.24, 2.16, 29.62], [-2.6, 6.83, 29.06], [-6.48, 4.42, 28.29], [-0.47, 4.69, 27.22], [2.05, 4.26, 44.37], [1.36, 2.86, 43.41], [3.17, 3.15, 42.62], [0.49, 3.74, 42.07], [0.9, 5.42, 41.24], [-5.97, 6.01, 40.38], [1.88, 4.44, 39.94], [1.43, 2.8, 39.08], [3.06, 3.27, 38.21], [0.45, 3.79, 37.8], [0.9, 5.42, 36.93], [-5.96, 6.0, 36.06], [1.88, 4.43, 35.64], [1.43, 2.8, 34.77], [3.06, 3.27, 33.9], [0.45, 3.79, 33.48], [0.9, 5.42, 32.61], [-5.97, 6.02, 31.75], [1.88, 4.45, 31.31], [1.42, 2.8, 30.46], [3.1, 3.22, 29.62], [0.54, 3.69, 29.1], [0.85, 5.48, 28.29], [-5.75, 5.79, 27.31]], "largest_force_eV_per_A": 0.066}, "notes_on_the_results": {"warnings": ["The slab of GeO₂ carries a field, by which its levels are put 0.13 eV lower at the interface than in its middle. The values are less sure for that.", "In r²SCAN's narrower gaps the two crystals' bands overlap, so charge that passes between them may make the offsets too small."]}, "run_times": ["structure search with the learned potential PET-MAD and D3 (138 atoms): 409 s on 16 vCPUs (AMD EPYC).", "r²SCAN+rVV10 potentials and edges of a bulk crystal in our DFT code, 2 runs (2 to 6 atoms): 4 to 9 s each on 16 vCPUs (AMD EPYC).", "HSE06 band edges of a bulk crystal in our DFT code, 2 runs (2 to 6 atoms): 5 s each on 16 vCPUs (AMD EPYC).", "r²SCAN+rVV10 relaxation of a slab in our DFT code, 3 runs (42 to 138 atoms): 33 to 299 s each on 16 vCPUs (AMD EPYC).", "r²SCAN+rVV10 single point of a slab in our DFT code, 3 runs (42 to 138 atoms): 31 to 181 s each on 16 vCPUs (AMD EPYC)."]}